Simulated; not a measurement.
{"formula": "Ra4Au3", "space_group": "C2/m", "property": "Bader charges", "method": {"name": "r²SCAN, with Bader's analysis of the density", "program": "our DFT code", "known_error": "In our tests on over 100 crystals, our DFT code's and VASP's mean charges of an element differed by 0.01 e in the median, and by about 0.3 e at most, in perchlorates, where our DFT code's match a calculation with all the electrons."}, "notes": ["Sites are numbered by element in the order of the structure's list, and are given only where an element's atoms differ by 0.05 e or more.", "A Bader charge is not an oxidation state: in a salt it's usually smaller, and in an alloy it also counts how the atoms share the space.", "Our own script averages the atoms' charges, and gives any maximum of the density on a bond between two like atoms of a non-metal or metalloid to those atoms.", "Electrons between the atoms, as in an electride, count as an atom's unless the density has a maximum there.", "The values leave out spin–orbit coupling.", "The remaining notes are on the crystal's structure and ground state.", "Nearly all the compounds of Ra from which the hull is built are copies of like elements' compounds, so a missing competing phase is likelier than usual."], "caution": "The crystal's structure or ground state is in some doubt; see the notes after the results.", "structure": {"cell": {"a": 17.734, "b": 4.893, "c": 8.399, "beta": 118.36}, "sites": [["Ra", "4i", 0.1303, 0, 0.8036], ["Ra", "4i", 0.3716, 0, 0.7127], ["Au", "2a", 0, 0, 0], ["Au", "4i", 0.255, 0, 0.2549]], "relaxed_in": "r²SCAN", "starting_structure": "a guess, made by putting other elements into another crystal's structure, with its cell estimated from like compounds, by learned potentials and a fit to DFT's volumes"}, "values": {"mean_charges_e": {"Ra": 1.07, "Au": -1.42}, "charges_of_unlike_sites_e": {"Ra1": 0.99, "Ra2": 1.14}, "mean_basin_volumes_Å3": {"Ra": 45.2, "Au": 46.6}}, "ground_state": {"method": "r²SCAN", "program": "our DFT code", "energy_above_hull_meV_per_atom": 8, "magnetic_order": "none"}, "notes_on_the_results": {"notes": ["The remaining notes are on the crystal's structure and ground state.", "The crystal's relaxation moved far from the starting structure."]}, "run_times": {"this_property": ["Our DFT code, r²SCAN single point with Bader charges (7 atoms, 288 k-points): 21 s on 16 vCPUs (Intel Xeon)."]}}